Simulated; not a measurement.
{"formula": "Ba8Ga10O5(BO3)12", "space_group": "P-1", "property": "band gap", "method": {"name": "HSE06, without phonons or spin–orbit coupling, but for the values that name the coupling", "program": "dft", "known_error": "In our tests on crystals other than halides to which it gave 4 to 6 eV, HSE06 missed 14 measured band gaps by 0.4 eV on average, nearly always too narrow, and 28 edges of absorption by as much, either way."}, "notes": ["Coordinates of k are in the reciprocal axes of the conventional cell."], "structure": {"cell": {"a": 9.346, "b": 9.89, "c": 11.21, "alpha": 76.39, "beta": 73.41, "gamma": 77.91}, "sites": [["Ba", "2i", 0.2746, 0.4569, 0.8537], ["Ba", "2i", 0.2942, 0.0748, 0.4475], ["Ba", "2i", 0.2963, 0.557, 0.4406], ["Ba", "2i", 0.301, 0.9243, 0.8475], ["Ga", "2i", 0.0494, 0.1652, 0.0102], ["Ga", "2i", 0.0791, 0.2884, 0.7049], ["Ga", "2i", 0.0828, 0.7845, 0.6982], ["Ga", "2i", 0.373, 0.8658, 0.2046], ["Ga", "2i", 0.3955, 0.3678, 0.1858], ["B", "2i", 0.0627, 0.9284, 0.3346], ["B", "2i", 0.0673, 0.4298, 0.3396], ["B", "2i", 0.3198, 0.1519, 0.0939], ["B", "2i", 0.3835, 0.6593, 0.0615], ["B", "2i", 0.4004, 0.2142, 0.6541], ["B", "2i", 0.4023, 0.7167, 0.6439], ["O", "1a", 0, 0, 0], ["O", "2i", 0.0458, 0.5656, 0.3617], ["O", "2i", 0.0517, 0.0643, 0.3509], ["O", "2i", 0.0609, 0.6211, 0.6593], ["O", "2i", 0.0631, 0.1179, 0.672], ["O", "2i", 0.0681, 0.2977, 0.8661], ["O", "2i", 0.0856, 0.7533, 0.8641], ["O", "2i", 0.199, 0.8418, 0.3327], ["O", "2i", 0.2075, 0.3523, 0.3274], ["O", "2i", 0.2472, 0.1057, 0.0247], ["O", "2i", 0.2791, 0.312, 0.6223], ["O", "2i", 0.2799, 0.8196, 0.6206], ["O", "2i", 0.3169, 0.2931, 0.0843], ["O", "2i", 0.3685, 0.8001, 0.0683], ["O", "2i", 0.3824, 0.5609, 0.1714], ["O", "2i", 0.3978, 0.0529, 0.173], ["O", "2i", 0.3993, 0.6303, 0.9448], ["O", "2i", 0.4186, 0.5854, 0.6234], ["O", "2i", 0.4367, 0.0868, 0.6222], ["O", "2i", 0.4774, 0.2544, 0.7272], ["O", "2i", 0.4995, 0.2446, 0.3017]], "relaxed_in": "r²SCAN", "starting_structure": "a guess, made by putting other elements into another crystal's structure, and relaxing or resizing it with learned potentials"}, "values": {"band_gap_eV": 5.53, "gap_type": "indirect", "valence_top_at": "zone-boundary point k = (0.5, 0.5, 0)", "conduction_bottom_at": "Γ", "least_direct_gap_eV": 5.57, "least_direct_gap_at": "Γ", "band_gap_with_spin_orbit_eV": 5.53}, "ground_state": {"method": "r²SCAN", "program": "dft", "energy_above_hull_meV_per_atom": 0, "band_gap_eV": 4.34, "magnetic_order": "none"}, "notes_on_the_results": {"notes": ["Spin–orbit coupling doesn't change the gap in r²SCAN on this structure, and so is taken not to change HSE06's."]}, "run_times": {"this_property": ["HSE06 single point with band energies (71 atoms, 6 k-points, bands at 6 k-points): 80 s on 32 vCPUs (Intel Xeon).", "r²SCAN+SOC single point with band energies (71 atoms, 12 k-points, with a search for the band edges over many further k-points): 2.9 min on 16 vCPUs (Intel Xeon).", "Together these used 88 vCPU-minutes.", "Of these, the runs added for a study of the band edges with spin–orbit coupling (methods run: r²SCAN+SOC) used 46 vCPU-minutes.", "A calculation may also rest on runs that weren't added for it."]}}